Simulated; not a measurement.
{"series": "Adsorption of Hacac on the Cl-ended (100) faces of Si and Ge", "what_changes": "the share of Ge", "about": "These values are gathered from the members' own records, and the series may have further members that aren't given here. A pair of members is compared in the methods that have both. The methods disagree on it if two put it in opposite orders, each by more than any stated margin, and it's otherwise too close to tell if one is within that margin. Signs are counted likewise. A percentage is null where the mean size is within the margin. Agreement between methods doesn't show that they're right.", "quantities": [{"quantity": "adsorption energy, in eV", "methods_and_checks": ["Plane-wave PAW DFT, with one adsorbate in a periodic slab's cell. A learned potential proposed the poses, r²SCAN+rVV10 relaxed the best, and the other functionals took its lowest structure, which they relaxed again on metals and left as it was elsewhere, so another form may be lower in them. Each value is for the lowest structure found in which the adsorbate stays whole, counted from the clean slab and the free adsorbate, and is negative for binding. A member that reacted in every start, or in effect in its lowest structure, is missing. Reactions weren't searched for and no barrier was calculated, so a member with no remark on a lower product may be only metastable too. Members can also differ in their cell, as each one's coverage shows, and unlike surfaces in their slab's thickness and in how fully they're ended."], "members": [{"member": "Si(100)-(2×1), with one Cl on each dimer atom", "note": "0.8 per nm²; no bond to the surface; its class is unchecked against measurements", "r²SCAN+rVV10": -0.39, "rev-vdW-DF2": -0.36, "RPBE-D3": -0.35, "HSE06-D3": -0.41, "ωB97M-V": -0.42}, {"member": "Si₀.₅Ge₀.₅(100)-(2×1), with one Cl on each dimer atom", "note": "0.8 per nm²; no bond to the surface; its class is unchecked against measurements", "r²SCAN+rVV10": -0.4, "rev-vdW-DF2": -0.37, "RPBE-D3": -0.36, "HSE06-D3": -0.41, "ωB97M-V": -0.42}, {"member": "Ge(100)-(2×1), with one Cl on each dimer atom", "note": "0.8 per nm²; no bond to the surface; its class is unchecked against measurements", "r²SCAN+rVV10": -0.39, "rev-vdW-DF2": -0.36, "RPBE-D3": -0.35, "HSE06-D3": -0.4, "ωB97M-V": -0.4}], "agreement": {"margin": 0.05, "all methods": {"on_each_member's_sign": {"agree": 3, "disagree": 0}, "on_each_pair's_order": {"agree": 0, "disagree": 0, "too_close_to_tell": 3}}, "rev-vdW-DF2 against r²SCAN+rVV10": {"on_each_member's_sign": {"agree": 3, "disagree": 0}, "on_each_pair's_order": {"agree": 0, "disagree": 0, "too_close_to_tell": 3}, "mean_difference": 0.03, "mean_absolute_difference_as_percent_of_the_mean_size": 7.6, "mean_absolute_difference_in_changes_between_members_as_percent_of_their_mean_size": null}, "RPBE-D3 against r²SCAN+rVV10": {"on_each_member's_sign": {"agree": 3, "disagree": 0}, "on_each_pair's_order": {"agree": 0, "disagree": 0, "too_close_to_tell": 3}, "mean_difference": 0.04, "mean_absolute_difference_as_percent_of_the_mean_size": 10.2, "mean_absolute_difference_in_changes_between_members_as_percent_of_their_mean_size": null}, "HSE06-D3 against r²SCAN+rVV10": {"on_each_member's_sign": {"agree": 3, "disagree": 0}, "on_each_pair's_order": {"agree": 0, "disagree": 0, "too_close_to_tell": 3}, "mean_difference": -0.0133, "mean_absolute_difference_as_percent_of_the_mean_size": 3.4, "mean_absolute_difference_in_changes_between_members_as_percent_of_their_mean_size": null}, "ωB97M-V against r²SCAN+rVV10": {"on_each_member's_sign": {"agree": 3, "disagree": 0}, "on_each_pair's_order": {"agree": 0, "disagree": 0, "too_close_to_tell": 3}, "mean_difference": -0.02, "mean_absolute_difference_as_percent_of_the_mean_size": 5.1, "mean_absolute_difference_in_changes_between_members_as_percent_of_their_mean_size": null}}}]}